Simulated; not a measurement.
{"formula": "Ta10Ge6C", "space_group": "P-31m", "property": "orbital make-up of the electronic states", "method": {"name": "r²SCAN, with Löwdin's projections of the states", "program": "our DFT code", "known_error": "In our tests on 61 crystals, our DFT code and VASP agreed within 0.05 eV on a centre and 1 point on a share nine times in ten, but another choice of orbitals often changes a share by 10 to 60% of itself, and typically moves a centre by 0.1 eV, or by 0.3 for an early metal's d and 0.7 for a metal's p."}, "notes": ["Our DFT code projects the states on free atoms' orbitals, made orthogonal by Löwdin's method, and our own script averages over energy, so counts and shares are approximate.", "A shell's centre is the mean energy of the middle 80% of its filled states, over all its element's atoms, and its marks are the means around their 10% and 90% points. Its count includes its share of the bonds, so a formally empty shell has one too.", "Energies are from the Fermi level, and states are counted down to −17 eV. A shell may have gaps between its marks, so its centre is a mean and needn't be a level. Weight in a distant band can pull a mark far out, and the centre too.", "Densities of states are of both spins, and are converged to about 5%, except beside narrow peaks and in dips. Those at the Fermi level are averaged over about 0.1 eV, so beside a steep edge they take in its tail.", "The rest of the states lies in shells that aren't named, such as most elements' outer s, or in no orbital, as between the atoms. Most metals' empty p shells aren't projected on, so their neighbours' counts and shares take in part of that weight.", "These states are calculated without spin–orbit coupling, which would split Ta 5d."], "structure": {"cell": {"a": 7.633, "c": 5.281}, "sites": [["Ta", "2c", "1/3", "2/3", 0], ["Ta", "2d", "1/3", "2/3", 0.5], ["Ta", "6k", 0.2384, 0, 0.2459], ["Ge", "6k", 0.399, 0, 0.7445], ["C", "1a", 0, 0, 0]], "relaxed_in": "r²SCAN", "starting_structure": "a guess, made by putting other elements into another crystal's structure, and relaxing or resizing it with learned potentials"}, "values": {"filled_shells": {"Ta 5d": {"electrons_per_atom": 4.1, "centre_eV": -3.2, "lower_mark_eV": -7.5, "upper_mark_eV": -0.8}, "Ge 4s": {"electrons_per_atom": 1.2, "centre_eV": -10.34, "lower_mark_eV": -11.9, "upper_mark_eV": -6.4}, "Ge 4p": {"electrons_per_atom": 2.9, "centre_eV": -4.5, "lower_mark_eV": -7.4, "upper_mark_eV": -2.4}, "C 2p": {"electrons_per_atom": 3.3, "centre_eV": -5.0, "lower_mark_eV": -6.9, "upper_mark_eV": -3.0}}, "states_at_the_fermi_level_per_eV_per_atom": 0.48, "mean_states_per_eV_per_atom_in_ranges_from_the_fermi_level": {"−1.5 to 0 eV": 0.37, "−0.3 to 0 eV": 0.37, "0 to 0.3 eV": 0.49, "0 to 1.5 eV": 0.59}, "shares_at_the_fermi_level_percent": {"Ta 5d": 84, "Ge 4p": 8, "Ge 4s": 1, "C 2p": 1, "the rest": 6}, "states_at_the_fermi_level_per_eV_per_atom_of_its_element": {"Ta 5d": 0.68, "Ge 4s": 0.019, "Ge 4p": 0.11, "C 2p": 0.067}}, "ground_state": {"method": "r²SCAN", "program": "our DFT code", "energy_above_hull_meV_per_atom": 0, "magnetic_order": "none"}, "notes_on_the_results": {"notes": ["Within 1.5 eV of the Fermi level the density of states, per eV and atom and averaged over about 0.1 eV, is highest (0.76) at +1.10 eV. Within 1.5 eV of the Fermi level it is lowest (0.24) at −0.35 eV."]}, "run_times": {"this_property": ["Our DFT code, r²SCAN single point with density of states (17 atoms, 252 k-points, 1,300-point k-mesh for the density of states): 35 s on 16 vCPUs (AMD EPYC)."]}}